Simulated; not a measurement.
{"formula": "TaAt4", "space_group": "C2/m", "property": "Bader charges", "method": {"name": "r²SCAN+rVV10, with Bader's analysis of the density", "program": "our DFT code", "known_error": "In our tests on over 100 crystals, our DFT code's and VASP's mean charges of an element differed by 0.01 e in the median, and by about 0.3 e at most, in perchlorates, where our DFT code's match a calculation with all the electrons."}, "notes": ["Sites are numbered by element in the order of the structure's list, and are given only where an element's atoms differ by 0.05 e or more.", "A Bader charge is not an oxidation state: in a salt it's usually smaller, and in an alloy it also counts how the atoms share the space.", "Our own script averages the atoms' charges, and gives any maximum of the density on a bond between two like atoms of a non-metal or metalloid to those atoms.", "The values leave out spin–orbit coupling.", "The remaining notes are on the crystal's structure and ground state.", "Nearly all the compounds of At from which the hull is built are copies of like elements' compounds, so a missing competing phase is likelier than usual.", "Spin–orbit coupling, left out unless a result names it, is strong in At. In our r²SCAN tests it raised four astatides' formation energies by 0.2 eV per At atom, lowered KAtF₄'s by as much, and narrowed the astatides' gaps by up to 0.9 eV.", "With spin–orbit coupling a gap in r²SCAN+rVV10 is usually too narrow, so it needn't be nearer the real one than the gap without."], "caution": "The crystal's structure or ground state is in some doubt; see the notes after the results.", "values": {"mean_charges_e": {"Ta": 1.42, "At": -0.35}, "charges_of_unlike_sites_e": {"At1": -0.28, "At2": -0.38, "At3": -0.38}, "mean_basin_volumes_Å3": {"Ta": 16.7, "At": 44.5}}, "structure": {"cell": {"a": 13.665, "b": 7.881, "c": 9.636, "beta": 131.35}, "sites": [["Ta", "4g", 0, 0.2071, 0], ["At", "4i", 0.2238, 0, 0.1776], ["At", "4i", 0.3108, 0, 0.8476], ["At", "8j", 0.0367, 0.2439, 0.3214]], "relaxed_in": "r²SCAN+rVV10", "starting_structure": "a guess, made by putting other elements into another crystal's structure, with its cell estimated from like compounds, by learned potentials and a fit to DFT's volumes"}, "ground_state": {"method": "r²SCAN+rVV10", "program": "our DFT code", "energy_above_hull_meV_per_atom": 26, "magnetic_order": "none"}, "notes_on_the_results": {"notes": ["The remaining notes are on the crystal's structure and ground state.", "Another structure of this formula, one built by analogy with a form of TaI₄, in space group P-1, lies 12 meV per atom below the crystal.", "In r²SCAN+rVV10, a gap as narrow as this crystal's is often half the real one, or less.", "Spin–orbit coupling takes the ground state's density of states at the Fermi level from 0.00 to 0.25 per eV per atom."]}, "run_times": {"this_property": ["Our DFT code, r²SCAN+rVV10 single point with Bader charges (10 atoms, 96 k-points): 38 s on 16 vCPUs (Intel Xeon)."]}}